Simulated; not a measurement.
{"material": "F-43m CuI(110) on Pnma Sr₃GeO(100)", "family": "junctions of semiconductors and insulators", "design": {"substrate": "Sr3GeO", "film": "CuI", "fit": 1}, "method": "One abrupt interface between two stoichiometric slabs in vacuum, at 0 K, with the film strained to the substrate. Indices are on the axes of each space group's standard setting. Each crystal was relaxed beforehand in r²SCAN+rVV10 in VASP. The learned potential PET-MAD ranked its faces and endings, and with D3 chose the arrangement, and but for magnetic metals and some other magnets set the film's thinning and inner displacements and each slab's far face, which DFT holds as they are. r²SCAN+rVV10 in our DFT code (PAW, 480 eV, dipole correction) relaxed up to 6 Å on each side of the interface, and the same atoms of each slab alone, for up to three pairs of endings. The values are those of the pair with the highest work of separation less the cost of its two cuts, which is the potential's less what the bare slabs gain in DFT. Band edges are those of the unstrained bulk crystals in HSE06, plus any spin–orbit shift from r²SCAN in VASP, lined up by the atoms' potentials in each slab's middle, and followed to the interface along any field there.", "check_against_measurements": {"summary": "The valence offsets were compared with published measurements on 103 pairs, whatever face was measured, and the conduction offsets on 40, many of them derived from measured gaps. They were 0.91 and 0.93 eV off (root mean square). Half of the valence offsets were within 0.38 eV, but 19 missed by over 1 eV, and the worst by 3.9 eV. Sorted afterwards, those with a face that is said to be made neutral by a partly filled plane, or with a warning of a field, did no better than predicting no change, and those with a gap of over 6 eV were about 1.2 eV off. The work and the dipole are unchecked. About a fifth of the library was added after this comparison: most of its magnets, ordered alloys and semimetals, every crystal of over 24 atoms, and those with Pr, Nd or a noble gas.", "properties": {"valence offset": {"bar": "missed, with a mean error in a change of 0.92 eV, against a bar of 0.35 and 1.76 for predicting no change", "least_change_taken_as_resolved": "0.95 eV"}, "conduction offset": {"bar": "missed, with a mean error in a change of 0.70 eV, against a bar of 0.35 and 1.42 for predicting no change", "least_change_taken_as_resolved": "0.95 eV"}}}, "known_limit": "Our DFT code often warns that a k-mesh, which is shifted off Γ, lacks the crystal's symmetry. For 107 bulk crystals with that warning, the HSE06 gaps were within 0.1 eV of VASP's. Its effect on the slabs is untested.", "warnings": ["Nothing tests how far the two crystals would react in time, or whether this interface could be grown. Other faces, endings or oxygen contents can give very different values."], "caution": "Some of these results are doubtful; see the notes after them.", "substrate": {"formula": "Sr3GeO", "space_group": "Pnma", "lattice_lengths_A": [7.117, 10.069, 7.128], "face": "(100)", "cells_in_the_ending": 1, "outer_planes_before_relaxing": "Sr, Sr at 0.3 Å, Sr₂Ge₂O₂ at 2.0 Å (the cut goes through a plane of Sr₂, and leaves it partly filled, with Sr)", "on_the_relaxed_bare_face": "each element's outermost atom lies at a depth of 0.0 Å for Sr, 1.3 Å for O and 1.6 Å for Ge", "hse06_gap_eV": 0.66, "r2scan_rvv10_gap_without_spin_orbit_coupling_eV": 0.51, "spin_orbit_coupling_included": true, "bare_ionisation_energy_eV": 1.94, "bare_electron_affinity_eV": 1.28}, "film": {"formula": "CuI", "space_group": "F-43m", "lattice_lengths_A": [5.985, 5.985, 5.985], "face": "(110)", "cells_in_the_ending": 1, "outer_planes_before_relaxing": "CuI, CuI at 2.1 Å", "on_the_relaxed_bare_face": "each element's outermost atom lies at a depth of 0.0 Å for I and 1.3 Å for Cu", "note": "The lattice lengths are the unstrained crystal's, and the bare levels the strained film's.", "hse06_gap_eV": 2.56, "r2scan_rvv10_gap_without_spin_orbit_coupling_eV": 1.67, "spin_orbit_coupling_included": true, "bare_ionisation_energy_eV": 5.42, "bare_electron_affinity_eV": 2.86}, "fit": "3 cells of CuI(110) on 1 of Sr₃GeO(100), with [1-1-2] along [001], in 71.8 Å² and 124 atoms; the film is strained by −2.8% and −2.9% in the plane and +3.0% along its normal", "values": {"valence_offset_eV": -2.09, "conduction_offset_eV": -0.19, "work_of_separation_J_per_m2": 1.25, "shortest_distance_across_A": 2.21, "interface_dipole_eV": 1.39, "alignment": "staggered (type II), with the lower conduction edge in CuI and the higher valence edge in Sr₃GeO"}, "standard_errors": {}, "definitions": {"valence_offset_eV": "The film's valence edge less the substrate's.", "conduction_offset_eV": "The film's conduction edge less the substrate's.", "work_of_separation_J_per_m2": "The energy to part the interface into two relaxed slabs, with the film still strained.", "shortest_distance_across_A": "The shortest distance between an atom of the substrate and one of the film.", "interface_dipole_eV": "How far joining raises the film's levels against the substrate's, from where a common vacuum level puts them."}, "search": ["the learned potential PET-MAD, with D3's dispersion, relaxed 48 placings of 2 pairs of endings, and has a work of separation of 1.34 J/m² for this one", "Sr₃GeO ends, before relaxing and in one cell of its face, in Sr, Sr at 0.3 Å, Sr₂Ge₂O₂ at 2.0 Å (the cut goes through a plane of Sr₂, and leaves it partly filled, with Sr)", "CuI ends, before relaxing and in one cell of its face, in CuI, CuI at 2.1 Å"], "other_endings": ["in the same DFT with Sr₃GeO ending in Sr₂, Sr₂Ge₂O₂ at 1.6 Å, which ranks 0.36 J/m² behind: valence offset −1.47 eV, conduction offset +0.43 eV, dipole +1.97 eV and work of separation 0.84 J/m², with a bare ionisation energy of 1.98 eV for Sr₃GeO and Cu–Ge nearest across (its joined cell's furthest atom, of Cu, moved 2.32 Å; less sure, for next to no gap in the joined cell, a rearranged joined cell and a rearranged bare slab)"], "bonding": "shortest distance across 2.21 Å (Cu–Ge, the film's atom first); contacts within 1.17 times their covalent radii and 0.7 Å of both atoms' shortest: Cu–Ge 2.8 per nm² at 2.21–2.25 Å, I–Sr 9.8 per nm² at 3.40–3.61 Å", "structure": {"cell_A": [[7.128, 0.0, 0.0], [0.0, 10.069, 0.0], [0.0, 0.0, 57.6]], "symbols": "Sr Sr Ge Sr O O Sr Ge Sr Sr Sr Sr Ge Sr O O Sr Ge Sr Sr Sr Sr Ge Sr O O Sr Ge Sr Sr Sr Sr Ge Sr O O Sr Ge Sr Sr Sr Sr Ge Sr O O Sr Ge Sr Sr Sr Sr Ge Sr O O Sr Ge Sr Sr Sr Sr Ge Sr O O Sr Ge Sr Sr Cu I Cu I Cu I Cu I Cu I Cu I Cu I Cu I Cu I Cu I Cu I Cu I Cu I Cu I Cu I Cu I Cu I Cu I Cu I Cu I Cu I Cu I Cu I Cu I Cu I Cu I Cu I", "substrate_atoms": 70, "positions_from_the_learned_potential_A": [[6.18, 5.04, 7.03], [1.11, 0.03, 7.08], [0.1, 7.49, 8.55], [3.78, 2.51, 8.24], [3.23, 10.05, 8.33], [4.01, 5.01, 8.26], [3.36, 7.48, 8.22], [0.01, 2.48, 8.58], [5.47, 9.83, 9.84], [5.32, 5.29, 10.26], [1.97, 0.21, 10.42], [1.79, 4.81, 10.09], [3.59, 7.58, 11.83], [6.76, 2.49, 11.89], [7.1, 10.06, 11.95], [0.01, 5.02, 11.96], [0.38, 7.55, 11.96], [3.53, 2.58, 12.01], [5.17, 9.77, 13.54], [5.17, 5.33, 13.54], [1.61, 0.29, 13.88], [1.61, 4.74, 13.88], [7.1, 7.55, 15.37], [3.97, 2.52, 15.44], [3.56, 0.0, 15.49], [3.56, 5.03, 15.49], [3.16, 7.55, 15.53], [0.03, 2.52, 15.6], [5.52, 9.77, 17.09], [5.52, 5.33, 17.09], [1.95, 0.29, 17.44], [1.95, 4.74, 17.44], [3.59, 7.55, 18.93], [6.72, 2.52, 19.0], [0.0, 0.0, 19.04], [0.0, 5.03, 19.04], [0.41, 7.55, 19.09], [3.54, 2.52, 19.16], [5.17, 9.77, 20.65], [5.17, 5.33, 20.65], [1.61, 0.29, 20.99], [1.61, 4.74, 20.99], [7.1, 7.55, 22.49], [3.97, 2.52, 22.56], [3.56, 0.0, 22.6], [3.56, 5.03, 22.6], [3.16, 7.55, 22.65], [0.03, 2.52, 22.72], [5.52, 9.77, 24.21], [5.52, 5.33, 24.21], [1.95, 0.29, 24.55], [1.95, 4.74, 24.55], [3.58, 7.53, 25.93], [6.77, 2.53, 26.15], [0.04, 10.06, 26.11], [7.1, 5.04, 26.14], [0.39, 7.54, 26.05], [3.56, 2.52, 26.19], [5.18, 9.76, 27.66], [5.07, 5.35, 27.93], [1.67, 0.15, 28.16], [1.46, 4.91, 28.21], [0.01, 7.72, 29.16], [3.8, 2.42, 29.59], [3.84, 9.98, 29.65], [3.24, 5.04, 29.84], [3.24, 7.65, 30.11], [7.13, 2.38, 29.5], [5.99, 9.98, 31.22], [1.94, 4.58, 31.84], [3.09, 9.94, 49.26], [1.32, 8.68, 50.57], [0.41, 9.28, 48.29], [0.2, 1.89, 48.11], [3.77, 9.44, 46.02], [1.32, 8.66, 45.95], [0.17, 9.47, 43.8], [0.11, 1.97, 43.8], [3.74, 9.47, 41.62], [1.3, 8.68, 41.62], [0.17, 9.47, 39.44], [0.11, 1.97, 39.44], [3.79, 9.46, 37.11], [1.36, 8.63, 37.32], [0.5, 9.64, 35.15], [0.01, 2.05, 34.92], [2.91, 0.04, 34.71], [1.55, 8.56, 32.97], [0.72, 6.59, 49.26], [6.07, 5.32, 50.57], [5.17, 5.93, 48.29], [4.95, 8.6, 48.11], [1.4, 6.08, 46.02], [6.08, 5.3, 45.95], [4.92, 6.11, 43.8], [4.86, 8.68, 43.8], [1.36, 6.11, 41.62], [6.05, 5.32, 41.62], [4.92, 6.11, 39.44], [4.86, 8.68, 39.44], [1.35, 6.07, 37.28], [6.05, 5.29, 37.29], [4.76, 6.19, 35.31], [5.11, 8.69, 35.02], [6.49, 6.49, 30.9], [5.84, 5.29, 33.03], [5.47, 3.23, 49.26], [3.69, 1.96, 50.57], [2.79, 2.57, 48.29], [2.58, 5.25, 48.11], [6.15, 2.73, 46.02], [3.7, 1.94, 45.95], [2.55, 2.76, 43.8], [2.48, 5.32, 43.8], [6.11, 2.76, 41.62], [3.67, 1.97, 41.62], [2.55, 2.76, 39.44], [2.48, 5.32, 39.44], [6.2, 2.72, 37.22], [3.73, 1.96, 37.31], [2.5, 2.53, 35.16], [2.43, 5.22, 35.11], [6.26, 4.07, 30.73], [3.76, 1.95, 32.91]], "relaxed_positions_A": [[6.18, 5.04, 7.03], [1.11, 0.03, 7.08], [0.1, 7.49, 8.55], [3.78, 2.51, 8.24], [3.23, 10.05, 8.33], [4.01, 5.01, 8.26], [3.36, 7.48, 8.22], [0.01, 2.48, 8.58], [5.47, 9.83, 9.84], [5.32, 5.29, 10.26], [1.97, 0.21, 10.42], [1.79, 4.81, 10.09], [3.59, 7.58, 11.83], [6.76, 2.49, 11.89], [7.1, 10.06, 11.95], [0.01, 5.02, 11.96], [0.38, 7.55, 11.96], [3.53, 2.58, 12.01], [5.17, 9.77, 13.54], [5.17, 5.33, 13.54], [1.61, 0.29, 13.88], [1.61, 4.74, 13.88], [7.1, 7.55, 15.37], [3.97, 2.52, 15.44], [3.56, 0.0, 15.49], [3.56, 5.03, 15.49], [3.16, 7.55, 15.53], [0.03, 2.52, 15.6], [5.52, 9.77, 17.09], [5.52, 5.33, 17.09], [1.95, 0.29, 17.44], [1.95, 4.74, 17.44], [3.59, 7.55, 18.93], [6.72, 2.52, 19.0], [0.0, 0.0, 19.04], [0.0, 5.03, 19.04], [0.41, 7.55, 19.09], [3.54, 2.52, 19.16], [5.17, 9.77, 20.65], [5.17, 5.33, 20.65], [1.61, 0.29, 20.99], [1.61, 4.74, 20.99], [7.1, 7.55, 22.49], [3.97, 2.52, 22.56], [3.56, 0.0, 22.6], [3.56, 5.03, 22.6], [3.16, 7.55, 22.65], [0.03, 2.52, 22.72], [5.52, 9.77, 24.21], [5.52, 5.33, 24.21], [1.95, 0.29, 24.55], [1.95, 4.74, 24.55], [3.57, 7.53, 26.07], [6.79, 2.53, 26.13], [0.06, 10.06, 26.12], [7.1, 5.05, 26.14], [0.36, 7.54, 26.03], [3.54, 2.52, 26.27], [5.22, 9.81, 27.68], [5.15, 5.31, 27.92], [1.73, 0.14, 28.11], [1.56, 4.92, 28.12], [0.03, 7.72, 29.21], [3.78, 2.45, 29.59], [3.9, 10.01, 29.67], [3.27, 5.04, 29.83], [3.34, 7.63, 29.97], [7.18, 2.38, 29.47], [5.98, 10.03, 31.22], [1.95, 4.68, 31.79], [3.06, 9.94, 49.32], [1.29, 8.67, 50.63], [0.38, 9.28, 48.34], [0.17, 1.89, 48.17], [3.74, 9.44, 46.08], [1.29, 8.65, 46.0], [0.14, 9.47, 43.85], [0.08, 1.96, 43.85], [3.71, 9.47, 41.67], [1.27, 8.67, 41.67], [0.14, 9.47, 39.49], [0.08, 1.96, 39.49], [3.75, 9.47, 37.13], [1.33, 8.63, 37.38], [0.54, 9.59, 35.14], [0.0, 2.01, 35.0], [2.92, 0.01, 34.55], [1.51, 8.52, 32.95], [0.68, 6.58, 49.32], [6.04, 5.32, 50.63], [5.14, 5.92, 48.34], [4.92, 8.6, 48.17], [1.36, 6.08, 46.08], [6.04, 5.3, 46.0], [4.89, 6.11, 43.85], [4.83, 8.67, 43.85], [1.33, 6.11, 41.67], [6.02, 5.32, 41.67], [4.89, 6.11, 39.49], [4.83, 8.67, 39.49], [1.3, 6.07, 37.32], [6.0, 5.28, 37.34], [4.75, 6.15, 35.29], [5.09, 8.68, 35.1], [6.48, 6.49, 30.92], [5.77, 5.28, 33.02], [5.44, 3.22, 49.32], [3.66, 1.96, 50.63], [2.76, 2.57, 48.34], [2.55, 5.24, 48.17], [6.12, 2.72, 46.08], [3.67, 1.94, 46.0], [2.52, 2.75, 43.85], [2.45, 5.32, 43.85], [6.08, 2.75, 41.67], [3.64, 1.96, 41.67], [2.52, 2.75, 39.49], [2.45, 5.32, 39.49], [6.17, 2.71, 37.25], [3.7, 1.95, 37.37], [2.5, 2.52, 35.19], [2.39, 5.21, 35.18], [6.32, 4.03, 30.74], [3.72, 1.97, 32.96]], "largest_force_eV_per_A": 0.037}, "notes_on_the_results": {"warnings": ["Sr₃GeO's bare levels, and so the dipole, are those of its partly filled plane, and may be far from a real surface's. So may the line-up, where the crystals hardly bond.", "The joined cell has rearranged, moving an atom of Cu in CuI by 2.9 Å, and another search could end elsewhere.", "The crystals have begun to react or mix, and the values include that. These atoms have lost at least half of their shortest bonds to their own crystal, and are bonded to the other: 2 Cu of CuI (from I to Ge).", "Alone, the slab of CuI has rearranged, moving an atom of Cu by 1.3 Å, much as in the joined cell. Its bare levels are that slab's, and the work is measured against it."]}, "run_times": ["structure search with the learned potential PET-MAD and D3 (124 atoms): 268 s on 16 vCPUs (AMD EPYC).", "r²SCAN+rVV10 potentials and edges of a bulk crystal in our DFT code, 2 runs (2 to 20 atoms): 9 to 13 s each on 16 vCPUs (AMD EPYC, Intel Xeon).", "HSE06 band edges of a bulk crystal in our DFT code (20 atoms): 9 s on 60 vCPUs (AMD EPYC).", "HSE06 band edges of a bulk crystal in our DFT code (2 atoms): 7 s on 16 vCPUs (AMD EPYC).", "r²SCAN+rVV10 relaxation of a slab in our DFT code, 5 runs (54 to 124 atoms): 39 to 766 s each on 16 vCPUs (AMD EPYC, Intel Xeon).", "r²SCAN+rVV10 single point of a slab in our DFT code, 5 runs (54 to 124 atoms): 71 to 391 s each on 16 vCPUs (AMD EPYC)."]}